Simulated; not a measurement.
{"material": "Pbam PbZrO₃(001) on F-43m BeTe(110)", "family": "junctions of semiconductors and insulators", "design": {"substrate": "BeTe", "film": "PbZrO3", "fit": 1}, "method": "One abrupt interface between two stoichiometric slabs in vacuum, at 0 K, with the film strained to the substrate. Indices are on the axes of each space group's standard setting. Each crystal was relaxed beforehand in r²SCAN+rVV10 in VASP. The learned potential PET-MAD ranked its faces and endings, and with D3 chose the arrangement, and but for magnetic metals and some other magnets set the film's thinning and inner displacements and each slab's far face, which DFT holds as they are. r²SCAN+rVV10 in our DFT code (PAW, 480 eV, dipole correction) relaxed up to 6 Å on each side of the interface, and the same atoms of each slab alone, for up to three pairs of endings. The values are those of the pair with the highest work of separation less the cost of its two cuts, which is the potential's less what the bare slabs gain in DFT. Band edges are those of the unstrained bulk crystals in HSE06, plus any spin–orbit shift from r²SCAN in VASP, lined up by the atoms' potentials in each slab's middle, and followed to the interface along any field there.", "check_against_measurements": {"summary": "The valence offsets were compared with published measurements on 103 pairs, whatever face was measured, and the conduction offsets on 40, many of them derived from measured gaps. They were 0.91 and 0.93 eV off (root mean square). Half of the valence offsets were within 0.38 eV, but 19 missed by over 1 eV, and the worst by 3.9 eV. Sorted afterwards, those with a face that is said to be made neutral by a partly filled plane, or with a warning of a field, did no better than predicting no change, and those with a gap of over 6 eV were about 1.2 eV off. The work and the dipole are unchecked. About a fifth of the library was added after this comparison: most of its magnets, ordered alloys and semimetals, every crystal of over 24 atoms, and those with Pr, Nd or a noble gas.", "properties": {"valence offset": {"bar": "missed, with a mean error in a change of 0.92 eV, against a bar of 0.35 and 1.76 for predicting no change", "least_change_taken_as_resolved": "0.95 eV"}, "conduction offset": {"bar": "missed, with a mean error in a change of 0.70 eV, against a bar of 0.35 and 1.42 for predicting no change", "least_change_taken_as_resolved": "0.95 eV"}}}, "known_limit": "Our DFT code often warns that a k-mesh, which is shifted off Γ, lacks the crystal's symmetry. For 107 bulk crystals with that warning, the HSE06 gaps were within 0.1 eV of VASP's. Its effect on the slabs is untested.", "warnings": ["Only those faces of PbZrO₃ that have small cells were tried, so it may have one of lower energy.", "Nothing tests how far the two crystals would react in time, or whether this interface could be grown. Other faces, endings or oxygen contents can give very different values."], "substrate": {"formula": "BeTe", "space_group": "F-43m", "lattice_lengths_A": [5.645, 5.645, 5.645], "face": "(110)", "cells_in_the_ending": 1, "outer_planes_before_relaxing": "BeTe, BeTe at 2.0 Å", "on_the_relaxed_bare_face": "each element's outermost atom lies at a depth of 0.0 Å for Te and 0.6 Å for Be", "hse06_gap_eV": 2.38, "r2scan_rvv10_gap_without_spin_orbit_coupling_eV": 2.3, "spin_orbit_coupling_included": true, "bare_ionisation_energy_eV": 5.42, "bare_electron_affinity_eV": 3.03}, "film": {"formula": "PbZrO3", "space_group": "Pbam", "lattice_lengths_A": [5.88, 11.804, 8.193], "face": "(001)", "cells_in_the_ending": 1, "outer_planes_before_relaxing": "O₄, Zr₄O₄ at 0.5 Å, Pb₄O₄ at 2.4 Å", "on_the_relaxed_bare_face": "each element's outermost atom lies at a depth of 0.0 Å for O, 0.5 Å for Zr and 2.4 Å for Pb", "note": "The lattice lengths are the unstrained crystal's, and the bare levels the strained film's.", "hse06_gap_eV": 3.53, "r2scan_rvv10_gap_without_spin_orbit_coupling_eV": 3.12, "spin_orbit_coupling_included": true, "bare_ionisation_energy_eV": 5.91, "bare_electron_affinity_eV": 2.38}, "fit": "1 cell of PbZrO₃(001) on 3 of BeTe(110), with [100] along [001], in 67.6 Å² and 180 atoms; the film is strained by +1.4% and −4.0% in the plane and +0.9% along its normal", "values": {"valence_offset_eV": -1.41, "conduction_offset_eV": -0.26, "work_of_separation_J_per_m2": 0.68, "shortest_distance_across_A": 1.51, "interface_dipole_eV": -0.92, "alignment": "staggered (type II), with the lower conduction edge in PbZrO₃ and the higher valence edge in BeTe"}, "standard_errors": {"valence_offset_eV": 0.02, "conduction_offset_eV": 0.02, "interface_dipole_eV": 0.04}, "definitions": {"valence_offset_eV": "The film's valence edge less the substrate's.", "conduction_offset_eV": "The film's conduction edge less the substrate's.", "work_of_separation_J_per_m2": "The energy to part the interface into two relaxed slabs, with the film still strained.", "shortest_distance_across_A": "The shortest distance between an atom of the substrate and one of the film.", "interface_dipole_eV": "How far joining raises the film's levels against the substrate's, from where a common vacuum level puts them.", "standard_errors": "Rough allowances for tied endings, a field in a slab, charge in r²SCAN's bands or a semimetal's gap on the k-mesh. They aren't statistical, and leave out the method's own error."}, "search": ["the learned potential PET-MAD, with D3's dispersion, relaxed 30 placings of 3 pairs of endings, and has a work of separation of 0.74 J/m² for this one", "BeTe ends, before relaxing and in one cell of its face, in BeTe, BeTe at 2.0 Å", "PbZrO₃ ends, before relaxing and in one cell of its face, in O₄, Zr₄O₄ at 0.5 Å, Pb₄O₄ at 2.4 Å"], "other_endings": ["in the same DFT with PbZrO₃ ending in Zr₄O₄, O₄ at 0.5 Å, Pb₄O₄ at 2.3 Å, which ranks 0.00 J/m² behind: valence offset −1.45 eV, conduction offset −0.30 eV, dipole −1.01 eV and work of separation 0.68 J/m², with a bare ionisation energy of 5.86 eV for PbZrO₃ and O–Be nearest across (its joined cell's furthest atom, of O, moved 0.75 Å)", "in the same DFT with PbZrO₃ ending in Pb₄O₄, Zr₄O₄ at 1.9 Å, O₄ at 2.3 Å, which ranks 0.29 J/m² behind: valence offset −2.06 eV, conduction offset −0.91 eV, dipole −2.17 eV and work of separation 0.40 J/m², with a bare ionisation energy of 5.31 eV for PbZrO₃ and O–Be nearest across (its joined cell's furthest atom, of Be, moved 1.75 Å; less sure, for a rearranged joined cell)", "another pair of endings ties with the first, in this ranking or in the potential's alone, so its values could have come first"], "bonding": "shortest distance across 1.51 Å (O–Be, the film's atom first); contacts within 1.17 times their covalent radii and 0.7 Å of both atoms' shortest: O–Be 1.5 per nm² at 1.51 Å, Zr–Te 5.9 per nm² at 3.02–3.60 Å", "structure": {"cell_A": [[0.0, 5.645, 0.0], [-11.975, 0.0, 0.0], [0.0, 0.0, 57.6]], "symbols": "Be Te Be Te Be Te Be Te Be Te Be Te Be Te Be Te Be Te Be Te Be Te Be Te Be Te Be Te Be Te Be Te Be Te Be Te Be Te Be Te Be Te Be Te Be Te Be Te Be Te Be Te Be Te Be Te Be Te Be Te Pb Pb Pb Pb O O O O O O O O Zr Zr Zr Zr O O O O Pb Pb Pb Pb O O O O O O O O Zr Zr Zr Zr O O O O Pb Pb Pb Pb O O O O O O O O Zr Zr Zr Zr O O O O Pb Pb Pb Pb O O O O O O O O Zr Zr Zr Zr O O O O Pb Pb Pb Pb O O O O O O O O Zr Zr Zr Zr O O O O Pb Pb Pb Pb O O O O O O O O Zr Zr Zr Zr O O O O", "substrate_atoms": 60, "positions_from_the_learned_potential_A": [[-5.98, 2.41, 7.53], [-7.98, 1.3, 6.89], [-7.98, 0.01, 8.98], [-5.98, 4.24, 9.06], [-5.99, 2.81, 11.05], [-7.98, 1.4, 11.02], [-7.98, 0.0, 13.02], [-5.99, 4.23, 13.02], [-5.99, 2.82, 15.01], [-7.98, 1.41, 15.01], [-7.98, 0.0, 17.01], [-5.99, 4.23, 17.01], [-5.99, 2.82, 19.01], [-7.98, 1.41, 19.01], [-7.97, 5.62, 20.95], [-5.96, 4.24, 20.98], [-5.92, 2.78, 22.93], [-7.99, 1.45, 22.89], [-8.02, 5.32, 24.39], [-6.03, 4.22, 24.86], [-1.99, 2.41, 7.53], [-3.99, 1.3, 6.89], [-3.99, 0.01, 8.98], [-1.99, 4.24, 9.06], [-1.99, 2.81, 11.05], [-3.99, 1.4, 11.02], [-3.99, 0.0, 13.02], [-2.0, 4.23, 13.02], [-2.0, 2.82, 15.01], [-3.99, 1.41, 15.01], [-3.99, 0.0, 17.01], [-2.0, 4.23, 17.01], [-2.0, 2.82, 19.01], [-3.99, 1.41, 19.01], [-3.98, 0.04, 21.07], [-2.01, 4.22, 21.02], [-2.03, 2.86, 23.07], [-3.97, 1.4, 23.13], [-4.16, 0.16, 25.41], [-2.05, 4.2, 25.15], [-9.97, 2.41, 7.53], [-11.97, 1.3, 6.89], [-11.97, 0.01, 8.98], [-9.98, 4.24, 9.06], [-9.98, 2.81, 11.05], [-11.97, 1.4, 11.02], [0.0, 0.0, 13.02], [-9.98, 4.23, 13.02], [-9.98, 2.82, 15.01], [-11.97, 1.41, 15.01], [-11.97, 0.0, 17.01], [-9.98, 4.23, 17.01], [-9.98, 2.82, 19.01], [0.0, 1.41, 19.01], [-0.03, 5.64, 20.97], [-10.0, 4.24, 20.96], [-10.0, 2.79, 22.9], [-0.02, 1.39, 22.99], [-0.0, 5.18, 24.47], [-9.93, 4.07, 24.96], [-9.03, 4.42, 50.71], [-0.46, 2.43, 50.39], [-6.28, 1.6, 50.71], [-2.87, 5.25, 50.4], [-0.65, 4.76, 50.41], [-8.38, 2.32, 50.25], [-2.68, 1.94, 50.4], [-6.92, 5.14, 50.25], [-10.3, 3.87, 48.82], [-5.01, 1.05, 48.82], [-4.43, 3.85, 48.56], [-10.87, 1.02, 48.57], [-3.25, 2.19, 48.42], [-6.17, 4.95, 48.3], [-9.14, 2.12, 48.3], [-0.09, 5.02, 48.42], [-1.29, 3.11, 48.28], [-7.6, 3.59, 47.78], [-7.7, 0.76, 47.78], [-2.04, 0.29, 48.29], [-9.09, 4.81, 46.3], [-0.21, 2.28, 46.29], [-6.22, 1.99, 46.29], [-3.13, 5.1, 46.29], [-11.88, 4.69, 46.35], [-9.63, 2.4, 46.27], [-3.42, 1.86, 46.35], [-5.68, 5.23, 46.27], [-7.82, 3.75, 44.52], [-1.5, 3.33, 44.51], [-1.84, 0.51, 44.5], [-7.49, 0.93, 44.51], [-6.16, 4.92, 44.23], [-3.15, 2.16, 44.23], [-0.17, 4.99, 44.23], [-9.15, 2.1, 44.23], [-4.66, 3.55, 44.06], [-10.65, 0.73, 44.03], [-10.65, 3.55, 43.8], [-4.66, 0.73, 43.81], [-9.18, 4.73, 42.16], [-0.13, 2.36, 42.17], [-6.09, 1.92, 42.17], [-3.22, 5.17, 42.17], [-0.57, 4.82, 42.17], [-8.75, 2.27, 42.17], [-2.79, 2.03, 42.17], [-6.54, 5.06, 42.17], [-10.65, 3.54, 40.53], [-4.66, 0.72, 40.53], [-4.66, 3.54, 40.27], [-10.65, 0.72, 40.3], [-3.15, 2.16, 40.11], [-6.17, 4.92, 40.11], [-9.15, 2.1, 40.1], [-0.17, 4.99, 40.11], [-1.5, 3.34, 39.82], [-7.82, 3.76, 39.82], [-7.49, 0.93, 39.83], [-1.84, 0.51, 39.83], [-9.1, 4.77, 38.03], [-0.21, 2.32, 38.04], [-6.16, 1.96, 38.03], [-3.15, 5.13, 38.04], [-11.77, 4.69, 38.03], [-9.54, 2.4, 38.03], [-3.54, 1.85, 38.03], [-5.78, 5.24, 38.03], [-7.82, 3.75, 36.25], [-1.5, 3.33, 36.25], [-1.84, 0.51, 36.23], [-7.49, 0.93, 36.24], [-6.16, 4.92, 35.96], [-3.15, 2.16, 35.96], [-0.17, 4.99, 35.96], [-9.15, 2.1, 35.96], [-4.66, 3.55, 35.79], [-10.65, 0.73, 35.77], [-10.65, 3.55, 35.54], [-4.66, 0.73, 35.54], [-9.18, 4.73, 33.9], [-0.13, 2.36, 33.9], [-6.09, 1.92, 33.9], [-3.22, 5.17, 33.9], [-0.57, 4.82, 33.9], [-8.75, 2.27, 33.9], [-2.79, 2.03, 33.9], [-6.54, 5.06, 33.9], [-10.65, 3.54, 32.26], [-4.66, 0.72, 32.26], [-4.7, 3.54, 31.94], [-10.61, 0.71, 32.12], [-3.17, 2.16, 31.84], [-6.19, 4.95, 31.83], [-9.13, 2.1, 31.87], [-0.17, 5.01, 31.86], [-1.6, 3.45, 31.49], [-7.85, 3.79, 31.53], [-7.41, 1.0, 31.69], [-1.79, 0.6, 31.6], [-9.2, 4.84, 29.63], [-0.21, 2.22, 29.65], [-6.31, 2.07, 29.78], [-3.03, 5.0, 29.8], [-11.81, 5.03, 29.81], [-9.21, 2.04, 29.75], [-3.62, 1.82, 29.74], [-5.89, 5.33, 29.72], [-7.75, 3.75, 27.99], [-1.65, 3.5, 28.3], [-1.63, 0.73, 28.09], [-7.45, 0.94, 27.69], [-6.17, 4.95, 27.75], [-3.2, 2.19, 27.83], [-0.13, 4.99, 27.82], [-9.17, 2.11, 27.76], [-4.61, 3.61, 27.85], [-10.55, 0.64, 27.51], [-10.72, 3.45, 27.98], [-4.35, 0.74, 26.78]], "relaxed_positions_A": [[-5.98, 2.41, 7.53], [-7.98, 1.3, 6.89], [-7.98, 0.01, 8.98], [-5.98, 4.24, 9.06], [-5.99, 2.81, 11.05], [-7.98, 1.4, 11.02], [-7.98, 0.0, 13.02], [-5.99, 4.23, 13.02], [-5.99, 2.82, 15.01], [-7.98, 1.41, 15.01], [-7.98, 0.0, 17.01], [-5.99, 4.23, 17.01], [-5.99, 2.82, 19.01], [-7.98, 1.41, 19.01], [-7.97, 5.62, 20.95], [-5.96, 4.24, 20.98], [-5.91, 2.79, 22.93], [-7.97, 1.45, 22.9], [-7.99, 5.32, 24.43], [-6.01, 4.19, 24.89], [-1.99, 2.41, 7.53], [-3.99, 1.3, 6.89], [-3.99, 0.01, 8.98], [-1.99, 4.24, 9.06], [-1.99, 2.81, 11.05], [-3.99, 1.4, 11.02], [-3.99, 0.0, 13.02], [-2.0, 4.23, 13.02], [-2.0, 2.82, 15.01], [-3.99, 1.41, 15.01], [-3.99, 0.0, 17.01], [-2.0, 4.23, 17.01], [-2.0, 2.82, 19.01], [-3.99, 1.41, 19.01], [-3.97, 0.03, 21.06], [-2.0, 4.22, 21.02], [-2.02, 2.86, 23.07], [-3.96, 1.4, 23.13], [-4.14, 0.14, 25.44], [-2.02, 4.22, 25.15], [-9.97, 2.41, 7.53], [-11.97, 1.3, 6.89], [-11.97, 0.01, 8.98], [-9.98, 4.24, 9.06], [-9.98, 2.81, 11.05], [-11.97, 1.4, 11.02], [0.0, 0.0, 13.02], [-9.98, 4.23, 13.02], [-9.98, 2.82, 15.01], [-11.97, 1.41, 15.01], [-11.97, 0.0, 17.01], [-9.98, 4.23, 17.01], [-9.98, 2.82, 19.01], [0.0, 1.41, 19.01], [-0.02, 5.64, 20.98], [-9.99, 4.24, 20.97], [-9.97, 2.8, 22.92], [-0.01, 1.41, 22.99], [0.02, 5.21, 24.49], [-9.91, 4.07, 24.98], [-9.05, 4.41, 50.75], [-0.48, 2.42, 50.44], [-6.29, 1.59, 50.75], [-2.89, 5.24, 50.44], [-0.67, 4.75, 50.45], [-8.4, 2.31, 50.3], [-2.7, 1.93, 50.45], [-6.94, 5.13, 50.3], [-10.32, 3.86, 48.87], [-5.02, 1.05, 48.87], [-4.44, 3.84, 48.61], [-10.89, 1.01, 48.62], [-3.27, 2.19, 48.47], [-6.19, 4.94, 48.35], [-9.16, 2.11, 48.35], [-0.11, 5.01, 48.47], [-1.31, 3.11, 48.33], [-7.62, 3.58, 47.83], [-7.72, 0.76, 47.83], [-2.05, 0.28, 48.34], [-9.11, 4.81, 46.34], [-0.23, 2.28, 46.34], [-6.23, 1.99, 46.34], [-3.14, 5.09, 46.34], [-11.9, 4.68, 46.4], [-9.64, 2.4, 46.32], [-3.44, 1.85, 46.4], [-5.7, 5.22, 46.32], [-7.83, 3.74, 44.56], [-1.52, 3.33, 44.56], [-1.86, 0.5, 44.55], [-7.51, 0.92, 44.56], [-6.18, 4.92, 44.28], [-3.17, 2.16, 44.28], [-0.19, 4.99, 44.28], [-9.17, 2.09, 44.28], [-4.67, 3.54, 44.1], [-10.67, 0.72, 44.08], [-10.66, 3.54, 43.85], [-4.68, 0.72, 43.85], [-9.2, 4.72, 42.21], [-0.15, 2.35, 42.22], [-6.1, 1.92, 42.21], [-3.24, 5.16, 42.22], [-0.59, 4.81, 42.21], [-8.77, 2.26, 42.21], [-2.8, 2.03, 42.21], [-6.56, 5.05, 42.21], [-10.67, 3.54, 40.58], [-4.68, 0.72, 40.57], [-4.68, 3.54, 40.32], [-10.66, 0.71, 40.35], [-3.17, 2.16, 40.15], [-6.18, 4.92, 40.15], [-9.17, 2.09, 40.15], [-0.19, 4.99, 40.15], [-1.52, 3.33, 39.87], [-7.84, 3.75, 39.87], [-7.5, 0.93, 39.87], [-1.85, 0.5, 39.88], [-9.12, 4.76, 38.08], [-0.23, 2.32, 38.08], [-6.18, 1.95, 38.08], [-3.17, 5.12, 38.08], [-11.78, 4.68, 38.08], [-9.55, 2.4, 38.08], [-3.56, 1.84, 38.08], [-5.8, 5.23, 38.08], [-7.83, 3.74, 36.3], [-1.52, 3.33, 36.29], [-1.86, 0.5, 36.28], [-7.51, 0.92, 36.29], [-6.18, 4.92, 36.01], [-3.17, 2.16, 36.01], [-0.19, 4.99, 36.01], [-9.17, 2.09, 36.01], [-4.67, 3.54, 35.84], [-10.67, 0.72, 35.81], [-10.66, 3.54, 35.59], [-4.68, 0.72, 35.59], [-9.2, 4.72, 33.94], [-0.15, 2.35, 33.95], [-6.1, 1.92, 33.95], [-3.24, 5.16, 33.95], [-0.59, 4.81, 33.95], [-8.77, 2.26, 33.95], [-2.8, 2.03, 33.95], [-6.56, 5.05, 33.95], [-10.67, 3.54, 32.31], [-4.68, 0.72, 32.31], [-4.73, 3.53, 31.97], [-10.62, 0.7, 32.17], [-3.19, 2.15, 31.88], [-6.21, 4.95, 31.89], [-9.16, 2.1, 31.92], [-0.19, 5.01, 31.92], [-1.62, 3.45, 31.52], [-7.88, 3.8, 31.57], [-7.41, 1.02, 31.75], [-1.8, 0.61, 31.62], [-9.2, 4.85, 29.69], [-0.24, 2.2, 29.72], [-6.31, 2.08, 29.85], [-3.07, 4.99, 29.82], [-11.79, 5.04, 29.87], [-9.23, 2.01, 29.79], [-3.67, 1.83, 29.79], [-5.92, 5.33, 29.77], [-7.74, 3.73, 28.04], [-1.65, 3.49, 28.34], [-1.66, 0.72, 28.17], [-7.48, 0.92, 27.69], [-6.2, 4.95, 27.8], [-3.21, 2.19, 27.87], [-0.14, 4.98, 27.9], [-9.19, 2.1, 27.8], [-4.59, 3.65, 27.89], [-10.61, 0.67, 27.5], [-10.72, 3.47, 28.02], [-4.33, 0.77, 26.8]], "largest_force_eV_per_A": 0.043}, "run_times": ["structure search with the learned potential PET-MAD and D3 (180 atoms): 741 s on 16 vCPUs (Intel Xeon).", "r²SCAN+rVV10 potentials and edges of a bulk crystal in our DFT code, 2 runs (2 to 40 atoms): 4 to 16 s each on 16 vCPUs (AMD EPYC, Intel Xeon).", "HSE06 band edges of a bulk crystal in our DFT code (2 atoms): 6 s on 16 vCPUs (Intel Xeon).", "HSE06 band edges of a bulk crystal in our DFT code (40 atoms): 50 s on 60 vCPUs (AMD EPYC).", "r²SCAN+rVV10 relaxation of a slab in our DFT code, 7 runs (60 to 180 atoms): 42 to 824 s each on 16 vCPUs (AMD EPYC, Intel Xeon).", "r²SCAN+rVV10 single point of a slab in our DFT code, 7 runs (60 to 180 atoms): 24 to 310 s each on 16 vCPUs (AMD EPYC, Intel Xeon)."]}